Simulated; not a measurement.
{"series": "Adsorption of the C2 hydrocarbons on Si(100)-(2×1), with one H on each dimer atom", "what_changes": "the order of the C–C bond", "about": "These values are gathered from the members' own records, and the series may have further members that aren't given here. A pair of members is compared in the methods that have both. The methods disagree on it if two put it in opposite orders, each by more than any stated margin, and it's otherwise too close to tell if one is within that margin. Signs are counted likewise. A percentage is null where the mean size is within the margin. Agreement between methods doesn't show that they're right.", "quantities": [{"quantity": "adsorption energy, in eV", "methods_and_checks": ["Plane-wave PAW DFT, with one adsorbate in a periodic slab's cell. A learned potential proposed the poses, r²SCAN+rVV10 relaxed the best, and the other functionals took its lowest structure, which they relaxed again on metals and left as it was elsewhere, so another form may be lower in them. Each value is for the lowest structure found in which the adsorbate stays whole, counted from the clean slab and the free adsorbate, and is negative for binding. A member that reacted in every start, or in effect in its lowest structure, is missing. Reactions weren't searched for and no barrier was calculated, so a member with no remark on a lower product may be only metastable too. Members can also differ in their cell, as each one's coverage shows, and unlike surfaces in their slab's thickness and in how fully they're ended."], "members": [{"member": "C2H6", "note": "0.8 per nm²; no bond to the surface; its class is unchecked against measurements", "r²SCAN+rVV10": -0.18, "rev-vdW-DF2": -0.18, "RPBE-D3": -0.19, "HSE06-D3": -0.23, "ωB97M-V": -0.23}, {"member": "C2H4", "note": "0.8 per nm²; no bond to the surface; the search also met a lower product of a reaction, at -1.66 eV in r²SCAN+rVV10; its class is unchecked against measurements", "r²SCAN+rVV10": -0.15, "rev-vdW-DF2": -0.16, "RPBE-D3": -0.17, "HSE06-D3": -0.21, "ωB97M-V": -0.19}, {"member": "C2H2", "note": "0.8 per nm²; no bond to the surface; the search also met a lower product of a reaction, at -2.16 eV in r²SCAN+rVV10; its class is unchecked against measurements", "r²SCAN+rVV10": -0.13, "rev-vdW-DF2": -0.14, "RPBE-D3": -0.14, "HSE06-D3": -0.19, "ωB97M-V": -0.16}], "agreement": {"margin": 0.05, "all methods": {"on_each_member's_sign": {"agree": 3, "disagree": 0}, "on_each_pair's_order": {"agree": 0, "disagree": 0, "too_close_to_tell": 3}}, "rev-vdW-DF2 against r²SCAN+rVV10": {"on_each_member's_sign": {"agree": 3, "disagree": 0}, "on_each_pair's_order": {"agree": 0, "disagree": 0, "too_close_to_tell": 3}, "mean_difference": -0.00667, "mean_absolute_difference_as_percent_of_the_mean_size": 4.3, "mean_absolute_difference_in_changes_between_members_as_percent_of_their_mean_size": null}, "RPBE-D3 against r²SCAN+rVV10": {"on_each_member's_sign": {"agree": 3, "disagree": 0}, "on_each_pair's_order": {"agree": 0, "disagree": 0, "too_close_to_tell": 3}, "mean_difference": -0.0133, "mean_absolute_difference_as_percent_of_the_mean_size": 8.7, "mean_absolute_difference_in_changes_between_members_as_percent_of_their_mean_size": null}, "HSE06-D3 against r²SCAN+rVV10": {"on_each_member's_sign": {"agree": 3, "disagree": 0}, "on_each_pair's_order": {"agree": 0, "disagree": 0, "too_close_to_tell": 3}, "mean_difference": -0.0567, "mean_absolute_difference_as_percent_of_the_mean_size": 37.0, "mean_absolute_difference_in_changes_between_members_as_percent_of_their_mean_size": null}, "ωB97M-V against r²SCAN+rVV10": {"on_each_member's_sign": {"agree": 3, "disagree": 0}, "on_each_pair's_order": {"agree": 0, "disagree": 0, "too_close_to_tell": 3}, "mean_difference": -0.04, "mean_absolute_difference_as_percent_of_the_mean_size": 26.1, "mean_absolute_difference_in_changes_between_members_as_percent_of_their_mean_size": null}}}]}